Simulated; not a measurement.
{"property": "energy of slip along a plane", "host": "BAs", "host_structure": "zinc-blende", "slip": "slip by 1/6[1 1 -2] on (1 1 1), in the glide set", "condition": "10×10²⁰ free holes per cm³", "series": ["The slip by 1/6[1 1 -2] on (1 1 1), in the glide set in zinc-blende BAs, by free carriers"], "definition": "It's the generalised stacking-fault energy: the excess over the perfect crystal, for each unit of area, as the crystal above a plane slips on that below. Its highest value is the unstable fault energy, and isn't a dislocation's Peierls barrier. On the straight path the atoms and the cell relax only along the normal. No atom relaxes along the vector, and the plane keeps its smallest cell, so a lower route may exist. The carriers have a uniform background of opposite charge in place of dopants, in the neutral crystal's lattice. The smearing weakens their binding, and a deep level can draw only on the carriers of this short cell.", "method": "r²SCAN, with plane waves and PAW, in a leaning periodic cell of 16 atoms with no vacuum, and one slip plane in its 22 Å. The learned potential PET-MAD mapped 77 shifts, up to 0.7 Å to either side of the straight path, in the unstrained neutral crystal. It found no route over 4% lower, and r²SCAN's top fell by under 2% when it was shaken and freed sideways. The plane waves faded out smoothly about a cutoff of 390 eV, with Gaussian smearing of 0.1 eV, and energies are taken to zero width. It was relaxed on 11×11×1 k-points, and its energy is on 24×24×2. The DFT code's search for lower electronic states ran on each final structure, and included magnetic ones. HSE06, PBEsol and LDA repeated the highest points and the end as single points on r²SCAN's structures, at 300, 300 and 300 eV. The structures were scaled by 0.997 for PBEsol and 0.989 for LDA, which brings the pure host to that functional's own volume. HSE06 took the coarser mesh, and its energies add r²SCAN's change from that to the finer one. There is no spin–orbit coupling, and no vibration or temperature. Neighbours are listed out to 2.53 Å, or to 1.22 times the nearest one's distance if that is more.", "known_errors": "The energy of slip hasn't been checked against measurements. Cells half as long again moved six curves' tops by 0.3% on average. A search on a wider grid, with about four times the points, found no lower unbroken path for any of 20 curves drawn at random. The effect of strain or of carriers hasn't been checked against measurements.", "geometry_r2SCAN": {"vector_in_the_printed_cells_ang": [1.692, 0.977, 0.0], "its_length_ang": 1.953, "gap_between_the_atomic_planes_ang": 0.691}, "straight_path": {"highest_energy_mJ_per_m2": {"r2SCAN": 2142, "HSE06": 2176, "PBEsol": 2078, "LDA": 2147}, "agreement": "The methods agree on the sign. They span 98, or 5% of their mean size.", "its_share_of_the_vector": 0.5, "steepest_slope_r2SCAN_GPa": 33.47, "curve_r2SCAN": {"share_of_the_vector": [0.1, 0.2, 0.3, 0.4, 0.5, 0.6, 0.7, 0.8, 0.9, 1.0], "energy_mJ_per_m2": [334, 961, 1554, 1973, 2142, 1985, 1568, 982, 370, 55.9], "restoring_stress_GPa": [28.51, 33.16, 26.49, 15.93, 0.41, -15.86, -26.22, -32.43, -27.52, 0.0], "expansion_along_the_normal_ang": [0.04, 0.1, 0.15, 0.19, 0.21, 0.2, 0.17, 0.12, 0.08, 0.06], "shortest_distance_across_the_plane_ang": ["As–B 2.01", "As–B 1.97", "As–B 1.96", "As–B 1.95", "As–B 1.95", "As–B 1.95", "As–B 1.96", "As–B 1.97", "As–B 2.01", "As–B 2.08"]}, "at_the_highest_point_r2SCAN": {"on_the_coarser_mesh_mJ_per_m2": 2145, "nearest_inequivalent_atoms": [{"element": "As", "height_ang": -3.24, "neighbours_ang": "4 B at 2.073", "bader_charge_e": -0.17}, {"element": "B", "height_ang": -2.54, "neighbours_ang": "1 As at 2.053, 3 As at 2.074", "bader_charge_e": 0.25}, {"element": "As", "height_ang": -0.49, "neighbours_ang": "2 B at 1.952, 1 B at 2.053", "bader_charge_e": -0.35}, {"element": "B", "height_ang": 0.49, "neighbours_ang": "2 As at 1.952, 1 As at 2.029", "bader_charge_e": 0.27}, {"element": "As", "height_ang": 2.52, "neighbours_ang": "1 B at 2.029, 3 B at 2.071", "bader_charge_e": -0.18}, {"element": "B", "height_ang": 3.2, "neighbours_ang": "4 As at 2.071", "bader_charge_e": 0.23}], "cell_ang": [[3.383, 0.0, 0.0], [1.692, 2.93, 0.0], [-0.846, -0.488, 22.306]], "atoms_ang": ["B 1.692 0.977 0.286", "As 1.692 0.977 2.359", "B 3.383 1.953 3.046", "As 3.383 1.953 5.118", "B 0.000 0.000 5.808", "As 0.000 0.000 7.879", "B 1.692 0.977 8.575", "As 1.692 0.977 10.627", "B 4.229 2.442 11.601", "As 4.229 2.442 13.630", "B 0.846 0.488 14.318", "As 0.846 0.488 16.391", "B 2.537 1.465 17.075", "As 2.537 1.465 19.148", "B 4.229 2.442 19.833", "As 4.229 2.442 21.906"]}}, "energy_at_the_straight_path's_end_mJ_per_m2": {"r2SCAN": 55.9, "HSE06": 49.9}, "perfect_crystal_r2SCAN": {"space_group": "F-43m (216)", "unstrained_cell_to_which_the_indices_refer": {"a_ang": 4.785, "b_ang": 4.785, "c_ang": 4.785, "alpha": 90.0, "beta": 90.0, "gamma": 90.0}, "bulk_modulus_at_fixed_shape_and_sites_GPa": 141, "unstrained_gap_eV": 1.38, "atoms": [{"element": "B", "neighbours_ang": "4 As at 2.072", "bader_charge_e": 0.22}, {"element": "As", "neighbours_ang": "4 B at 2.072", "bader_charge_e": -0.19}]}, "run_times": ["r²SCAN relaxation of the perfect crystal, in the DFT code (2 atoms): 7 s on 8 vCPUs (AMD EPYC).", "a search of paths of slip on the learned potential PET-MAD (10 atoms): 24 s on 16 vCPUs (AMD EPYC).", "r²SCAN single points of the perfect crystal, in the DFT code (16 atoms): 131 s on 8 vCPUs (Intel Xeon).", "r²SCAN relaxations and single points along a slip, in the DFT code, 2 runs (16 atoms): 155 to 1,029 s each on 16 vCPUs (AMD EPYC, AMD EPYC 9755).", "HSE06 single points on r²SCAN's structures, in the DFT code (16 atoms): 142 s on 16 vCPUs (AMD EPYC).", "PBEsol search for the perfect crystal's volume, in the DFT code (2 atoms): 7 s on 8 vCPUs (AMD EPYC).", "PBEsol single points on r²SCAN's structures, in the DFT code (16 atoms): 108 s on 16 vCPUs (AMD EPYC 9755).", "LDA search for the perfect crystal's volume, in the DFT code (2 atoms): 5 s on 8 vCPUs (Intel Xeon).", "LDA single points on r²SCAN's structures, in the DFT code (16 atoms): 193 s on 16 vCPUs (Intel Xeon)."]}